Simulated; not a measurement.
{"property": "local vibrational modes of a defect", "host": "wurtzite GaN", "formula": "GaN", "defect": "F on a site of N", "symbol": "F_N", "charge": "0", "space_group_of_the_host": "P6_3mc", "series": ["Local modes of an atom on a site of N in wurtzite GaN", "Local modes of F_N in wurtzite GaN, by charge", "Local modes of F_N(0) across hosts"], "method": "Every value is calculated by DFT, and not measured, in the plane-wave PAW program VASP 6.6.1, and is in the meta-GGA r²SCAN unless it's under another method's name. The cell has 72 sites, on the lattice of r²SCAN in our DFT code, with one mean-value k-point, a cutoff of 500 eV and the PAW files F_GW_new, Ga_d_GW and N_GW_new. Each run began with a rough one in PBEsol. The form and spin that it starts from were the lowest at this charge in HSE06, in a search of many sites, shapes and spins in our DFT code, on an earlier build, in which this charge is stable for some Fermi levels. That leaves out states whose carrier spreads into the host's bands. Such a search misses a lower form in about 4% of cases. r²SCAN relaxed that start, and moved the light atom (F#1) by ±0.02 Å along three axes. The other force constants began as the perfect supercell's in r²SCAN, with guessed springs for new bonds. Those that a local mode needs were then calculated, by further moves along it, until at least 95% of it lay along calculated moves. That analysis is by our own code. To compare methods, the screened hybrid HSE06 and the GGAs PBEsol and RPBE were each set to relax the defect in that cell, and to move it there along the highest of those modes, up to three (only the highest of a degenerate set), allowing for a small change in their shape. All keep that one lattice. Each method's own would change its values. There is no dispersion term, spin–orbit coupling, temperature or zero-point expansion of the lattice.", "lab_check": "For modes of heavier atoms, r²SCAN passed a check against 45 measured lines in semiconductors, with none in an oxide. It found no mode for one. Its harmonic values of the rest were 2.0% off on average and 9% at worst, and its changes between defects in one host were 8% off, with the right sign in 269 of the 270 that were over 3%. HSE06 was about 2% off, and PBEsol and RPBE 3 to 4% too low. Over both H and heavier atoms, 45 isotope shifts were 4.6% off. Most of the measured lines were read in abstracts, reviews and tables, and no mode in a gap of the host's bands was among them.", "known_error": "In 95 defects in oxides, nitrides and other crystals with wide gaps, a cell of about twice this size changed local modes by 0.5% on average and 2.6% at most, but for one that relaxed otherwise. A 2×2×2 k-mesh changed those of about 120 defects by 0.2% on average and 3% at most. Harder PAW files at 950 eV changed 115 defects' modes by 0.5% on average and 7% at most. Moving every atom changed three defects' by at most 0.2%. A mode near a band's edge can count as local in one cell and not in another, and one can be missed if it's weakly localised, above all in a gap, or if it lies mostly on a displaced neighbour. Under 1,000 cm⁻¹ HSE06's values, which come from its forces, are now and then rough. ", "definitions": "A local mode here lies outside the perfect crystal's phonon bands (over 1% above their top, or in a gap and 2.5% clear of them), and has at least 30% of its kinetic energy on the light atoms and their neighbours. The defect's other atoms may have modes of their own, which are given apart, and only where they were calculated and lie over 2% above the bands. The point group is that of the atoms within about 3 Å of the defect, to 0.05 Å. Modes that it makes degenerate are given as one, at their mean, since the cell's shape and its k-points can split them, and can lower the point group too. Wavenumbers are harmonic unless they're called anharmonic, and are for each element's commonest isotope. Whether a mode shows in infrared absorption or Raman scattering isn't calculated. A light atom's force constants and own wavenumbers are with every other atom held, along its three principal axes, and aren't lines of a spectrum. Its quartiles are those of the wavenumbers among which its kinetic energy along that axis is shared once all atoms move. Inside the host's bands these are rough, since they rest mostly on the perfect crystal's force constants, and are no sharp lines. A small v is a vacancy.", "structure_in_r²SCAN": {"shape": "One F lies 0.99 Å from a 4-fold site of N, with 3 Ga at 1.94 to 2.23 Å.", "point_group": "C1", "atoms_Å": {"F#1": "0.000 0.000 0.000", "Ga#2": "0.275 -0.736 -1.768", "Ga#3": "-1.486 0.303 1.236", "Ga#4": "1.855 -0.067 1.238"}, "largest_force_left_eV/Å": 0.009}, "electrons_in_r²SCAN": {"net_spin_μB": 0, "least_gap_within_one_spin_at_the_k_point_eV": 2.29, "energies_of_other_net_spins_above_it_unrelaxed_eV": {"2 μB": 2.31}}, "top_of_the_host's_phonon_bands_in_r²SCAN": "742 cm⁻¹, from the force constants of a perfect cell of 156 sites. Those lack the long-range field of the longest longitudinal optical waves, which may lie higher, or in a gap. Without that field a gap among the optical bands can also close, and a mode in it then isn't listed.", "local_modes": [{"r²SCAN_wavenumber_cm⁻¹": 429, "degeneracy": 1, "lies": "in the gap between the host's phonon bands, from 342 to 538 cm⁻¹", "shares_of_its_kinetic_energy": {"F#1": 0.78, "Ga#2": 0.07, "Ga#3": 0.05}, "moves_for_a_longest_of_1": {"F#1": "-0.41 0.35 0.84", "Ga#2": "0.01 -0.03 -0.16", "Ga#3": "0.10 -0.06 -0.05"}, "changes_of_bonds_with_those_moves": {"F#1–Ga#2": 1.12, "F#1–Ga#3": -1.02, "F#1–Ga#4": -0.12}, "direction_of_F#1's_move": "32° from the c axis", "by_method_cm⁻¹": {"r²SCAN": 429, "HSE06": 418, "PBEsol": 401, "RPBE": 414}, "methods'_range_as_%_of_their_mean": 6.6}], "light_atoms_in_r²SCAN": [{"atom": "F#1", "neighbours_Å": {"Ga#2": 1.935, "Ga#3": 1.956, "Ga#4": 2.231}, "principal_axes": [{"axis": "-0.38 0.36 0.85", "force_constant_eV/Å²": 12.8, "own_wavenumber_cm⁻¹": 428, "quartiles_cm⁻¹": [430, 430, 430]}, {"axis": "0.78 -0.38 0.51", "force_constant_eV/Å²": 7.35, "own_wavenumber_cm⁻¹": 324, "quartiles_cm⁻¹": [310, 320, 320]}, {"axis": "-0.50 -0.85 0.13", "force_constant_eV/Å²": 2.55, "own_wavenumber_cm⁻¹": 191, "quartiles_cm⁻¹": [110, 150, 200]}]}], "bonds_by_method_Å": {"mean from F#1 to Ga#2 and Ga#3": {"r²SCAN": 1.946, "HSE06": 1.944, "PBEsol": 1.958, "RPBE": 1.968}}, "host_crystal": {"primitive_cell_Å": ["3.1839 0.0000 0.0000", "-1.5920 2.7574 0.0000", "0.0000 0.0000 5.1846"], "supercell_matrices": {"72 sites": [[-2, 1, 1], [2, -1, 1], [3, 3, 1]]}}, "run_times": ["r²SCAN relaxation, force constants and local modes, in VASP, in the small cell (72 atoms): 1,530 s on 16 vCPUs (AMD EPYC).", "HSE06 relaxation and displacements, in VASP, in the small cell (72 atoms): 1,252 s on 32 vCPUs (AMD EPYC).", "PBEsol relaxation and displacements, in VASP, in the small cell (72 atoms): 612 s on 16 vCPUs (AMD EPYC).", "RPBE relaxation and displacements, in VASP, in the small cell (72 atoms): 285 s on 16 vCPUs (AMD EPYC).", "r²SCAN single point at another spin, in VASP, in the small cell (72 atoms): 201 s on 16 vCPUs (AMD EPYC)."]}